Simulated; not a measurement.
{"formula": "Cs2RaI4", "space_group": "C2/m", "property": "Bader charges", "method": {"name": "r²SCAN+rVV10, with Bader's analysis of the density", "program": "our DFT code", "known_error": "In our tests on over 100 crystals, our DFT code's and VASP's mean charges of an element differed by 0.01 e in the median, and by about 0.3 e at most, in perchlorates, where our DFT code's match a calculation with all the electrons."}, "notes": ["A Bader charge is not an oxidation state: in a salt it's usually smaller, and in an alloy it also counts how the atoms share the space.", "Our own script averages the atoms' charges, and gives any maximum of the density on a bond between two like atoms of a non-metal or metalloid to those atoms.", "The values leave out spin–orbit coupling.", "The remaining notes are on the crystal's structure and ground state.", "Nearly all the compounds of Ra from which the hull is built are copies of like elements' compounds, so a missing competing phase is likelier than usual.", "The gap of a halide in r²SCAN+rVV10 is typically 25 to 35% too narrow, by our tests.", "With spin–orbit coupling a gap in r²SCAN+rVV10 is usually too narrow, so it needn't be nearer the real one than the gap without."], "structure": {"cell": {"a": 14.34, "b": 5.296, "c": 10.46, "beta": 114.59}, "sites": [["Cs", "4i", 0.3502, 0, 0.3349], ["Ra", "2a", 0, 0, 0], ["I", "4i", 0.0742, 0, 0.3631], ["I", "4i", 0.3241, 0, 0.924]], "relaxed_in": "r²SCAN+rVV10", "starting_structure": "a guess, made by putting other elements into another crystal's structure, with its cell estimated from like compounds, by learned potentials and a fit to DFT's volumes"}, "values": {"mean_charges_e": {"Cs": 0.82, "Ra": 1.53, "I": -0.8}, "mean_basin_volumes_Å3": {"Cs": 41.7, "Ra": 34.1, "I": 59.7}}, "ground_state": {"method": "r²SCAN+rVV10", "program": "our DFT code", "energy_above_hull_meV_per_atom": 57, "magnetic_order": "none"}, "run_times": {"this_property": ["Our DFT code, r²SCAN+rVV10 single point with Bader charges (7 atoms, 108 k-points): 55 s on 4 vCPUs (Intel Xeon)."]}}